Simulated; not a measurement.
{"property": "migration barrier, by several methods", "host": "SiGe", "host_structure": "ordered zinc-blende", "defect": "interstitial Au", "charge": -1, "unpaired_electrons": 0, "definition": "The highest point of the lowest path that was found on which the guest can travel without end in at least one direction, counted from the defect's lowest form (a form is a relaxed local minimum), at a fixed charge and spin. As for diffusion in equilibrium, the path needn't pass through that form, though a guest that starts there has to get out of it first. The guest may take a host atom's site while that atom stays beside it (within 3.3 Å for the lowest form, unless the path has a lower one, and about 4.7 Å on the way, or 0.3 Å more in the larger cell). It leaves out the energy to form the defect, and any trapping at others. That path is r²SCAN's, for travel in all three dimensions, to within about 0.05 eV. A rough first look in r²SCAN tried the charges +1, 0 and −1. This one was taken as the lowest of those over part of the gap. It needn't be the stable one at a given Fermi level.", "in_every_method": "The structures are r²SCAN's, in fixed supercells on the host's r²SCAN lattice, and the other methods' values are at those. A method shares the doubts of those that it builds on. There is no zero-point, thermal or spin–orbit term, and the two functionals have no added dispersion term. The values are for supercells with no spin polarisation, and a state with opposite moments on two parts of the defect can be lower. A charged cell has a uniform background, and no correction, which would nearly cancel in a barrier.", "check_against_measurements": "The measured barriers were of guests and vacancies, mostly in silicon, all under 2.1 eV, and none of a halogen. RPA+ and CCSD(T) came no nearer than r²SCAN. The search can miss a lower form or path, which no later method would mend, and a measured barrier can include trapping or be along a harder direction.", "methods": [{"method": "r²SCAN", "program": "dft", "how": "Plane-wave PAW DFT, on the host's r²SCAN lattice, with the supercell fixed and all atoms free. Forms were relaxed from many starts and joined by climbing-image elastic bands, in r²SCAN at 420 eV, in 64 sites with 2×2×2 k-points. The search then went on from its low forms and hops in 216 sites with one mean-value k-point. In all it took 126 relaxations and 81 bands in r²SCAN. r²SCAN's barrier is from single points on the deciding structures, at 520 eV with 2×2×2 k-points. Those runs were made earlier, and aren't among the times below.", "known_error": "It missed 20 measured barriers in covalent semiconductors by 0.11 eV on average (at worst 0.75 too low).", "barrier_eV": 0.65}, {"method": "HSE06", "program": "dft", "how": "r²SCAN's value, plus the change from r²SCAN to HSE06 in self-consistent single points, in 64 sites at 520 eV with 2×2×2 k-points.", "known_error": "It missed 20 measured barriers in covalent semiconductors by 0.14 eV on average (at worst 0.76 too low).", "barrier_eV": 0.87}, {"method": "RPA+ on r²SCAN's orbitals", "program": "dft", "how": "r²SCAN's value, plus the change from r²SCAN to exact exchange with random-phase correlation and a local short-range correction, evaluated once on r²SCAN's orbitals. That is for the whole cell of 64 sites at 500 eV, without the cores' correlation, at the one k-point (½, ½, 0).", "known_error": "It missed 19 measured barriers in covalent semiconductors by 0.11 eV on average (at worst 0.78 too low). Another k-point moved its change by up to 0.24 eV in a test with a small gap, and by 0.03 or less in four others.", "doubts": ["Some of these results are doubtful; see the notes after them."], "barrier_eV": 0.67, "each_run_with_its_scf": ["18.4 minutes on 32 vCPUs, with 18 GiB", "16.1 minutes on 32 vCPUs, with 18 GiB"], "notes_on_the_results": {"doubts": ["r²SCAN's gap at that k-point is only 0.16 eV in one structure, and the RPA is unsure at small gaps.", "r²SCAN's own value at that k-point differs by 0.31 eV from that with the cell's usual sampling, so the defect's levels disperse or its state differs."]}}, {"method": "RPA+ on HSE06's orbitals", "program": "dft", "how": "HSE06's value, plus the change from HSE06 to exact exchange with random-phase correlation and a local short-range correction, evaluated once on HSE06's orbitals. That is for the whole cell of 64 sites at 500 eV, without the cores' correlation, at the one k-point (½, ½, 0).", "known_error": "It missed 20 measured barriers in covalent semiconductors by 0.11 eV on average (at worst 0.77 too low). Other k-points moved its change by up to 0.05 eV in five hops in Si and Ge.", "doubts": ["Some of these results are doubtful; see the notes after them."], "barrier_eV": 0.72, "each_run_with_its_scf": ["19.7 minutes on 32 vCPUs, with 24 GiB", "21.6 minutes on 32 vCPUs, with 24 GiB"], "notes_on_the_results": {"doubts": ["HSE06's gap at that k-point is only 0.31 eV in one structure, and the RPA is unsure at small gaps.", "The program warned of gap_may_close, as given below."]}}, {"method": "CCSD(T) embedded in RPA+", "program": "dft", "how": "The value in RPA+ on HSE06's orbitals, plus the change when coupled cluster with singles, doubles and perturbative triples replaces it for a region around the defect, in the same cell and at the same k-point. It keeps about 8 to 11 virtual natural orbitals for each occupied one, with an MP2 correction for more. The rest of the crystal stays in RPA+.", "known_error": "It missed 20 measured barriers in covalent semiconductors by 0.11 eV on average (at worst 0.73 too low). A larger region or more virtual orbitals moved it by up to 0.03 eV in five simple closed-shell hops.", "why_null": "It wasn't run, since a region of whole shells, with all the nearest neighbours of the atoms that change, would have over about 48 occupied orbitals, the limit that was set for these machines' memory.", "barrier_eV": null}], "warnings_in_those_runs": {"gap_may_close": "In an SCF for embedding: The band gap may be spurious or overestimated because this calculation uses exact exchange with too few k-points."}, "structures": {"about": "r²SCAN's places in the smaller cell, in Å, of the atoms near the change, at the minimum and then at the saddle, where like atoms are paired by nearness. The saddle needn't lie beside the minimum, so the arrows needn't show a single hop, and an atom's periodic image may be nearer to the guest than the place that is shown.", "unit_cell_ang": [[5.545, 0.0, 0.0], [0.0, 5.545, 0.0], [0.0, 0.0, 5.545]], "supercell_ang": [[0.0, 0.0, 11.09], [11.09, 0.0, 0.0], [0.0, 11.09, 0.0]], "atoms": ["Au 0.00 0.00 0.00 → 0.75 -2.01 0.34", "Si 1.32 1.33 -1.33 → 0.16 0.29 -0.26", "Ge -1.37 -1.36 1.36 → -1.39 -1.06 1.29", "Ge -1.24 1.63 -1.63 → -1.23 1.62 -1.65", "Ge 1.63 1.63 1.24 → 1.58 1.61 1.16", "Si 0.17 -2.62 2.62 → 0.16 -2.61 2.65", "Si 2.99 -2.57 -0.21 → 3.06 -2.61 -0.26", "Ge 1.63 -1.24 -1.63 → 1.71 -1.06 -1.80", "Ge 1.58 -3.93 1.19 → 1.71 -4.16 1.29", "Si 3.00 3.00 -0.20 → 2.98 2.99 -0.20", "Si 3.00 0.21 -3.00 → 3.10 0.34 -3.08", "Si 0.20 3.00 -3.00 → 0.20 2.98 -2.99", "Ge 1.60 1.61 -4.41 → 1.59 1.62 -4.39", "Ge 1.60 4.42 -1.60 → 1.59 4.35 -1.60", "Ge 4.41 1.61 -1.60 → 4.41 1.65 -1.58", "Ge -1.19 -3.93 -1.58 → -1.11 -3.87 -1.52"]}, "run_times": ["r²SCAN single point, in the DFT code, 2 runs (65 atoms): 24 to 25 s each on 16 vCPUs (AMD EPYC).", "HSE06 single point, in the DFT code, 2 runs (65 atoms): 111 to 155 s each on 16 vCPUs (AMD EPYC).", "RPA+ single point on r²SCAN's orbitals, in the DFT code, 2 runs (65 atoms): 971 to 1,104 s each on 32 vCPUs (AMD EPYC).", "RPA+ single point on HSE06's orbitals, in the DFT code, 2 runs (65 atoms): 1,183 to 1,297 s each on 32 vCPUs (AMD EPYC)."]}